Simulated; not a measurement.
{"formula": "Sr2BeGe2O7", "space_group": "P-42_1m", "property": "orbital make-up of the electronic states", "method": {"name": "r²SCAN, with Löwdin's projections of the states", "program": "our DFT code", "known_error": "In our tests on 61 crystals, our DFT code and VASP agreed within 0.05 eV on a centre and 1 point on a share nine times in ten, but another choice of orbitals often changes a share by 10 to 60% of itself, and typically moves a centre by 0.1 eV, or by 0.3 for an early metal's d and 0.7 for a metal's p."}, "notes": ["Our DFT code projects the states on free atoms' orbitals, made orthogonal by Löwdin's method, and our own script averages over energy, so counts and shares are approximate.", "A shell's centre is the mean energy of the middle 80% of its filled states, over all its element's atoms, and its marks are the means around their 10% and 90% points. Its count includes its share of the bonds, so a formally empty shell has one too.", "What a shell has below the lowest energy that is counted, as in the 2s bands of N, O and F, is left out, so its count can be short.", "Energies are from the valence-band top, and states are counted down to −12 eV, or −17 for Ge 4s. A shell may have gaps between its marks, so its centre is a mean and needn't be a level. Weight in a distant band can pull a mark far out, and the centre too.", "The shares of the highest filled and the lowest empty state are means over any states that are degenerate with them. Those within 0.3 eV can differ, since a flatter band nearby can outweigh that state.", "The empty d shell of Sr is projected on for the shares, and not for the counts.", "The d shell of Sr is wide enough to take in part of the neighbours' states, so its weight in the filled states can be too high.", "The remaining notes are on the crystal's structure and ground state.", "The gap in r²SCAN is typically 20 to 30% too narrow, by our tests."], "caution": "Some of these results are doubtful; see the notes after them.", "values": {"filled_shells": {"Ge 4s": {"electrons_per_atom": 0.6, "centre_eV": -6.54, "lower_mark_eV": -7.5, "upper_mark_eV": -4.8}, "Ge 4p": {"electrons_per_atom": 1.0, "centre_eV": -3.54, "lower_mark_eV": -4.8, "upper_mark_eV": -2.0}, "O 2p": {"electrons_per_atom": 5.1, "centre_eV": -1.86, "lower_mark_eV": -4.7, "upper_mark_eV": -0.4}}, "shares_within_0.3_eV_of_the_valence_band_top_percent": {"O 2p": 96, "Sr 4d": 2, "the rest": 2}, "shares_within_0.3_eV_of_the_conduction_band_bottom_percent": {"Ge 4s": 15, "O 2p": 14, "Sr 4d": 1, "Ge 4p": 1, "the rest": 69}, "shares_of_the_highest_filled_state_percent": {"O 2p": 97, "Sr 4d": 1, "the rest": 1}, "shares_of_the_lowest_empty_state_percent": {"Ge 4s": 14, "O 2p": 11, "Sr 4d": 1, "the rest": 73}}, "structure": {"cell": {"a": 7.732, "c": 5.377}, "sites": [["Sr", "4e", 0.1643, 0.6643, 0.4884], ["Be", "2a", 0, 0, 0], ["Ge", "4e", 0.3501, 0.8501, 0.0285], ["O", "2c", 0, 0.5, 0.8323], ["O", "4e", 0.3615, 0.8615, 0.7089], ["O", "8f", 0.0849, 0.157, 0.8261]], "relaxed_in": "r²SCAN", "starting_structure": "a guess, made by putting other elements into another crystal's structure, and relaxing or resizing it with learned potentials"}, "ground_state": {"method": "r²SCAN", "program": "our DFT code", "energy_above_hull_meV_per_atom": 0, "magnetic_order": "none"}, "notes_on_the_results": {"notes": ["The rest of the states lies in shells that aren't named, such as most elements' outer s, or in no orbital, as between the atoms. At the conduction-band bottom it is so large that the named shells are a poor description. Most metals' empty p shells aren't projected on, so their neighbours' counts and shares take in part of that weight."]}, "run_times": {"this_property": ["Our DFT code, r²SCAN single point with density of states, 2 runs (24 atoms, 80 k-points, 539-point k-mesh for the density of states): 32 to 46 s each on 16 vCPUs.", "Of these, the runs added for the analysis of the shells (methods run: r²SCAN) used 12 vCPU-minutes.", "Of these, the runs added for the analysis of the band edges (methods run: r²SCAN) used 8.5 vCPU-minutes.", "A calculation may also rest on runs that weren't added for it."]}}